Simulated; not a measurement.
{"formula": "CaY2Si2S8", "space_group": "Cc", "property": "effective masses", "method": {"name": "r²SCAN without spin–orbit coupling or phonons, as the bare bands' conductivity masses, averaged over each edge's carriers at 300 K", "program": "The DFT code and BoltzTraP2 26.3.1"}, "notes": ["A carrier's mass is the harmonic mean over directions.", "The distance to the next band is the least at one k-point, among the states within 0.1 eV of the edge.", "Coordinates of k are in the reciprocal axes of the conventional cell.", "The remaining notes are on the crystal's structure and ground state.", "The gap in r²SCAN is typically 20 to 30% too narrow, by our tests."], "caution": "Some of these results are doubtful; see the notes after them.", "values": {"electron_mass_mₑ": 4.7, "electron_masses_by_direction_mₑ": {"along b": 3.3, "normal to the ab plane": 4.0, "along a": 12}, "electron_density_of_states_mass_mₑ": 7.8, "effective_density_of_conduction_states_at_300_K_per_cm3": 5.5e+20, "conduction_bottom_at": "near k = (0.42, 0.5, −0.17)", "distance_to_the_next_conduction_band_eV": 0.0, "hole_mass_mₑ": 6.1, "hole_masses_by_direction_mₑ": {"at 3° from [10−1]": 3.5, "along b": 9.0, "at 20° from the normal to the ab plane": 10}, "hole_density_of_states_mass_mₑ": 8.8, "effective_density_of_valence_states_at_300_K_per_cm3": 6.6e+20, "valence_top_at": "near k = (0, 0.19, 0)", "distance_to_the_next_valence_band_eV": 0.0}, "structure": {"cell": {"a": 15.19, "b": 8.935, "c": 9.961, "beta": 120.45}, "sites": [["Ca", "4a", 0, 0.0752, 0], ["Y", "4a", 0.1661, 0.4325, 0.4824], ["Y", "4a", 0.3204, 0.0993, 0.9935], ["Si", "4a", 0.0773, 0.2625, 0.7179], ["Si", "4a", 0.2551, 0.2392, 0.2664], ["S", "4a", 0.0951, 0.0502, 0.8198], ["S", "4a", 0.1069, 0.3223, 0.182], ["S", "4a", 0.2263, 0.3467, 0.7924], ["S", "4a", 0.26, 0.0155, 0.2013], ["S", "4a", 0.3263, 0.3711, 0.1696], ["S", "4a", 0.3324, 0.2503, 0.5132], ["S", "4a", 0.494, 0.2414, 0.9708], ["S", "4a", 0.4981, 0.0934, 0.2878]], "relaxed_in": "r²SCAN", "starting_structure": "a guess, made by putting other elements into another crystal's structure, and relaxing or resizing it with learned potentials"}, "ground_state": {"method": "r²SCAN", "program": "dft", "energy_above_hull_meV_per_atom": 4, "magnetic_order": "none"}, "notes_on_the_results": {"notes": ["HSE06 puts the valence top at Γ, so the holes' masses may differ from these."], "on_the_method": {"known_error": "We have no test on bands as narrow as its electrons' and holes', whose masses depend strongly on the functional, and whose real carriers often hop as small polarons."}}, "run_times": {"this_property": ["r²SCAN single point with band energies, 6 runs (26 atoms, 24 k-points): from 22 s (bands at 33 k-points) to 1.8 min (bands at 320 k-points) on 16 vCPUs (AMD EPYC), summing to 6.7 min.", "r²SCAN single point with band energies (26 atoms, 24 k-points, bands at 1 k-point): 24 s on 4 vCPUs (AMD EPYC).", "BoltzTraP2, band interpolation and Boltzmann transport (26 atoms, 11 bands, 525 irreducible k-points): 29 s on 4 vCPUs (AMD EPYC).", "Together these used 1.8 vCPU-hours."]}}